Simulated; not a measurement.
{"subject": "Segregation of Re to the Σ3 (111)[1-10] symmetric tilt boundary of Mo (bcc)", "series": ["Guests at the Σ3 (111)[1-10] symmetric tilt boundary of Mo (bcc), in which the guest changes", "Re at the grain boundaries of Mo (bcc), in which the boundary changes", "Re at the Σ3 (111)[1-10] symmetric tilt boundary of bcc metals, in which the host changes"], "method": "Plane-wave PAW r²SCAN, at a cutoff of 450 eV, with no spin–orbit coupling, zero-point energy or entropy. The periodic cell has 120 sites and one guest for every 0.69 nm² of the boundary, 8.9 Å from its images. Its size is fixed, and its second boundary, whose atoms are held, is 13.9 Å away. The learned potential PET-MAD proposed forms at the boundary from 24 starts. r²SCAN relaxed 7 of those forms, mostly the likeliest to be lowest. The perfect crystal, in a cell of 128 sites, was searched likewise. The starts had the guest both on sites and in holes, and an atom that it replaces goes to the perfect crystal. The boundary has more symmetry than the whole cell, so some of the forms that were relaxed may be near copies. Only the lowest of any that match is listed. A guest beside a vacancy wasn't tried, and a large one may lie lower there. Relaxations ran to 0.015 eV/Å, looser than the program's default, on 6 k-points with a Gaussian smearing of 0.25 eV. Each energy is a single point on 30 k-points, at a smearing of 0.15 eV, with a search for lower electronic states, extrapolated to no smearing. In those the program solves a few k-points and interpolates to the rest, which isn't its default, and the search's trials take a coarser mesh. The other cells' meshes are about as dense. The other methods are such single points on r²SCAN's lowest structures, scaled to their own volume of Mo: PBEsol (330 eV, lengths × 0.9932) and RPBE (330 eV, lengths × 1.008). Neighbours are an element's atoms up to 1.25 times as far as its nearest. A segregation energy is a form's energy less that of the guest's lowest form in the perfect crystal, so a negative one means that the boundary binds it. Whether the guest would dissolve or precipitate isn't tested.", "known_errors": "In our tests on 14 cases in metals, twice the area moved the lowest segregation energy by 0.04 eV on average (6% of the mean size, and at most 0.20 eV), and the change in the work of separation by 0.05 eV on average (5% of the mean size, and at most 0.39 eV). Harder searches on other potentials found a form over 0.05 eV lower, in the bulk or at the boundary, in none of 40 random cases, and on the faces in 1 of 40.", "lab_check": "This sort missed its lab check, of segregation energies in metals. Differences between guests' enthalpies in one metal were off by 0.43 eV, or 139% of their measured size. The median of three of our higher-energy boundaries stood for a polycrystal. Ours is the lowest site's energy at 0 K, while a measurement is made hot, and averages over many sites.", "clean_boundary": {"method": "r²SCAN", "crystal": "bcc", "sigma": 3, "disorientation_deg": 60.0, "energy_J_m2": 2.026, "excess_volume_A": 0.26, "work_of_separation_J_m2": 4.41, "roomiest_hole_radius_A": 2.1, "roomiest_hole_radius_in_the_bulk_A": 1.76, "repeat_in_coincidence_cells": 1, "found_by": "A search of 2,861 trials on interatomic potentials, ranked by the learned PET-MAD, varied the grains' slide, the boundary's number of atoms and its repeat, at the crystal's composition. r²SCAN relaxed the lowest candidates, and this is the lowest of those that ended soundly, or the simplest that ties with it. Another form lies within 3% of its energy."}, "in_the_perfect_crystal": [{"form": "in place of Mo", "r²SCAN": {"site_without_the_guest": {"neighbours": "14 Mo at a mean 2.91 Å", "Voronoi_volume_A3": 15.6}, "guest_to_neighbours_A": {"Mo": [2.72, 2.72, 2.72, 2.73, 2.73, 2.73, 2.73, 2.73, 3.14, 3.14, 3.14, 3.14, 3.14, 3.14]}, "guest_Voronoi_volume_A3": 15.6, "largest_move_of_the_host_A": 0.01, "guest_Bader_charge_e": -0.83}}], "at_the_boundary": [{"form": "in place of Mo, 1.2 Å from the plane (the tightest site)", "r²SCAN": {"site_without_the_guest": {"neighbours": "10 Mo at a mean 2.76 Å", "Voronoi_volume_A3": 15.4}, "guest_to_neighbours_A": {"Mo": [2.45, 2.55, 2.64, 2.65, 2.65, 2.76, 2.84, 2.95, 3.01, 3.02, 3.02]}, "guest_Voronoi_volume_A3": 15.2, "largest_move_of_the_host_A": 0.05, "guest_Bader_charge_e": -0.92, "segregation_energy_eV": -0.48}}, {"form": "in place of Mo, on the plane (the roomiest site)", "r²SCAN": {"site_without_the_guest": {"neighbours": "14 Mo at a mean 3.00 Å", "Voronoi_volume_A3": 18.1}, "guest_to_neighbours_A": {"Mo": [2.72, 2.73, 2.81, 2.85, 2.85, 2.85, 2.93, 2.95, 3.1, 3.12, 3.19, 3.21, 3.28, 3.3]}, "guest_Voronoi_volume_A3": 17.9, "largest_move_of_the_host_A": 0.02, "guest_Bader_charge_e": -0.66, "segregation_energy_eV": -0.14}}, {"form": "in place of Mo, 2.9 Å from the plane", "r²SCAN": {"site_without_the_guest": {"neighbours": "14 Mo at a mean 2.90 Å", "Voronoi_volume_A3": 15.7}, "guest_to_neighbours_A": {"Mo": [2.71, 2.72, 2.73, 2.73, 2.74, 2.74, 2.75, 2.85, 3.03, 3.04, 3.04, 3.14, 3.14, 3.14]}, "guest_Voronoi_volume_A3": 15.6, "largest_move_of_the_host_A": 0.03, "guest_Bader_charge_e": -0.77, "segregation_energy_eV": -0.13}}, {"form": "in place of Mo, 1.9 Å from the plane", "r²SCAN": {"site_without_the_guest": {"neighbours": "13 Mo at a mean 2.94 Å", "Voronoi_volume_A3": 17.0}, "guest_to_neighbours_A": {"Mo": [2.65, 2.65, 2.66, 2.68, 2.71, 2.73, 2.74, 3.14, 3.15, 3.15, 3.15, 3.21]}, "guest_Voronoi_volume_A3": 16.6, "largest_move_of_the_host_A": 0.05, "guest_Bader_charge_e": -0.7, "segregation_energy_eV": -0.07}}], "lowest_form": {"segregation_energy_eV": {"r²SCAN": -0.48, "PBEsol": -0.46, "RPBE": -0.46}, "agreement": "The methods agree on the sign. In r²SCAN, PBEsol and RPBE the boundary binds the guest. They span 0.02 eV, or 4% of the largest."}, "cohesion": {"method": "The cell is parted at the weakest cut that was found for the clean boundary (others may be as weak) by 13 Å of vacuum, with a dipole correction, and relaxed. The change in the work of separation is the guest's energy on the faces less that in its lowest form at the boundary (Rice and Wang's measure), so a positive one strengthens it and a negative one embrittles it. This is ideal brittle parting, with no plasticity, and it matters only as far as the guest gathers there. r²SCAN relaxed 3 of the potential's forms on the faces.", "lab_check": "This sort passed its lab check, of the sign of a guest's effect on cohesion in metals. Most of those measurements are loose, and the size of the change is unchecked.", "with_the_guest_in_its_lowest_form_on_or_just_under_either_face": {"form": "in place of Mo, 0.8 Å beneath the outermost plane of a face, though open to the vacuum", "r²SCAN": {"site_without_the_guest": {"neighbours": "10 Mo at a mean 2.79 Å"}, "guest_to_neighbours_A": {"Mo": [2.59, 2.63, 2.64, 2.64, 2.66, 2.66, 2.66, 3.07, 3.07, 3.08]}, "largest_move_of_the_host_A": 0.06, "guest_Bader_charge_e": -0.82, "change_in_work_function_eV": 0.0, "segregation_energy_eV": -0.27}, "change_in_work_of_separation_eV_per_guest": {"r²SCAN": 0.21, "PBEsol": 0.23, "RPBE": 0.2}, "at_this_coverage": {"r²SCAN": {"J_m2": 0.05, "percent_of_the_clean_work": 1.1}}, "agreement": "The methods agree on the sign. In r²SCAN, PBEsol and RPBE it raises the work of separation of the boundary. They span 0.03 eV, or 13% of the largest."}, "with_the_guest_left_where_that_cut_finds_it": "the same form"}, "structure": {"about": "The lowest form at the boundary, relaxed in r²SCAN, in Å, from the guest outwards. The boundary is normal to z.", "cell": [[8.912, 0.0, 0.0], [4.456, 7.718, 0.0], [0.0, 0.0, 27.811]], "atoms": "Re 0.00 0.00 0.00; Mo -0.09 0.22 -2.44; Mo 0.00 0.00 2.55; Mo 0.00 -2.56 0.63; Mo 2.22 1.28 0.64; Mo -2.22 1.29 0.64; Mo 2.16 -1.16 -1.27; Mo -2.26 -1.17 -1.27; Mo -0.05 2.67 -1.26; Mo 0.00 2.56 1.58; Mo -2.22 -1.29 1.58; Mo 2.23 -1.29 1.58; Mo -0.10 -2.35 -3.20; Mo 2.13 1.51 -3.19; Mo -2.32 1.51 -3.19; Mo -2.22 1.27 3.41; Mo 2.23 1.27 3.41; Mo 0.01 -2.58 3.41; Mo -2.23 3.85 -0.05; Mo 2.23 3.85 -0.05; Mo -4.45 0.00 -0.05; Mo 2.13 -1.05 -4.12; Mo -2.33 -1.05 -4.12; Mo 2.13 -3.63 -2.48; Mo -2.33 -3.63 -2.48; Mo -0.10 2.80 -4.11; Mo 4.36 0.22 -2.47; Mo 0.01 2.57 4.31; Mo -2.22 -1.30 4.31; Mo 2.24 -1.30 4.31; Mo -0.10 0.23 -5.05; Mo -2.23 3.85 2.51; Mo -4.45 0.00 2.52; Mo 2.24 3.85 2.51; Mo -4.46 -2.57 0.64; Mo 0.01 -0.01 5.24; Mo 4.41 2.69 -1.26; Mo 4.46 2.56 1.60; Mo -4.55 -2.35 -3.18; Mo -4.45 -2.58 3.40; Mo -0.10 -2.34 -5.94; Mo 2.13 1.52 -5.94; Mo -2.33 1.52 -5.94; Mo 2.13 -3.63 -5.05; Mo 4.36 2.80 -4.12; Mo -2.33 -3.63 -5.05; Mo -2.22 1.27 6.14; Mo 2.24 1.27 6.14; Mo 0.01 -2.59 6.14; Mo 4.36 0.23 -5.05; Mo 4.46 2.56 4.31; Mo -2.22 3.85 5.23; Mo 2.23 3.85 5.23; Mo -4.45 -0.01 5.23; Mo 2.13 -1.05 -6.85; Mo -2.33 -1.05 -6.85; Mo -0.10 2.81 -6.85; Mo 0.01 2.56 7.06; Mo -2.22 -1.31 7.06; Mo 2.24 -1.31 7.06; Mo -0.10 0.24 -7.76; Mo -4.56 -2.34 -5.94; Mo 0.01 -0.02 7.96; Mo -4.45 -2.59 6.14; Mo 4.35 2.81 -6.85; Mo 4.46 2.55 7.06; Mo 2.13 -3.62 -7.77; Mo -2.33 -3.62 -7.77; Mo 4.35 0.24 -7.77; Mo -0.10 -2.33 -8.67; Mo 2.13 1.52 -8.67; Mo -2.33 1.52 -8.67; Mo -2.22 3.84 7.96; Mo 2.24 3.84 7.96; Mo -4.45 -0.02 7.96; Mo -2.22 1.28 8.86; Mo 2.23 1.28 8.86; Mo 0.01 -2.58 8.86; Mo 2.12 -1.05 -9.59; Mo -2.33 -1.05 -9.59; Mo -0.10 2.81 -9.59; Mo -4.56 -2.33 -8.67; Mo 0.01 2.55 9.79; Mo -2.22 -1.31 9.79; Mo 2.24 -1.31 9.79; Mo -4.45 -2.58 8.86; Mo -0.10 0.24 -10.50; Mo 0.00 -0.01 10.73; Mo 4.35 2.81 -9.59; Mo 4.47 2.55 9.79; Mo 2.13 -3.62 -10.50; Mo -2.33 -3.62 -10.50; Mo 4.35 0.24 -10.50; Mo -2.22 3.85 10.73; Mo 2.23 3.85 10.73; Mo -4.45 -0.01 10.73; Mo -0.10 -2.34 -11.39; Mo 2.13 1.52 -11.39; Mo -2.22 1.27 11.43; Mo 2.24 1.27 11.43; Mo 0.01 -2.59 11.43; Mo -2.33 1.52 -11.39; Mo -4.56 -2.33 -11.39; Mo -4.45 -2.59 11.43; Mo 2.12 -1.04 -12.32; Mo -2.33 -1.04 -12.32; Mo -0.10 2.82 -12.32; Mo 2.18 -1.17 12.64; Mo -2.27 -1.17 12.64; Mo -0.05 2.69 12.64; Mo -0.10 0.24 -13.26; Mo 4.35 2.82 -12.32; Mo 4.41 2.69 12.64; Mo 2.13 -3.62 -13.26; Mo -2.33 -3.62 -13.26; Mo 4.36 0.24 -13.26; Mo -0.10 -2.32 13.85; Mo 2.12 1.53 13.85; Mo -2.33 1.53 13.85; Mo -4.56 -2.32 13.85"}, "run_times": ["relaxations with the learned potential PET-MAD, which propose the guest's sites, 3 runs (120 to 128 atoms): 50 to 87 s each on 16 vCPUs (AMD EPYC, Intel Xeon).", "r²SCAN relaxation, 13 runs (120 to 129 atoms): 177 to 672 s each on 8 vCPUs (AMD EPYC).", "r²SCAN single point, with a search for lower electronic states, in the DFT code, 2 runs (120 to 128 atoms): 340 to 758 s each on 16 vCPUs (AMD EPYC).", "r²SCAN single point, with a search for lower electronic states, in the DFT code, 7 runs (120 to 128 atoms): 40 to 62 s each on one H200.", "PBEsol stresses of the perfect crystal, for its lattice, in the DFT code (1 atoms): 5 s on 16 vCPUs (AMD EPYC).", "PBEsol single point, with a search for lower electronic states, in the DFT code (128 atoms): 28 s on one H100.", "PBEsol single point, with a search for lower electronic states, in the DFT code, 5 runs (120 to 128 atoms): 21 to 31 s each on one H200.", "RPBE stresses of the perfect crystal, for its lattice, in the DFT code (1 atoms): 4 s on 16 vCPUs (AMD EPYC).", "RPBE single point, with a search for lower electronic states, in the DFT code, 5 runs (120 to 128 atoms): 21 to 34 s each on one H200.", "RPBE single point, with a search for lower electronic states, in the DFT code (128 atoms): 17 s on one H100.", "r²SCAN single point, with a search for lower electronic states, in the DFT code, 2 runs (120 atoms): 42 to 45 s each on one H100.", "r²SCAN relaxation, in which at least one calculation stopped for want of memory, 5 runs: 394 to 633 s each on 8 vCPUs (AMD EPYC).", "r²SCAN relaxation (120 atoms): 19 s on one H200.", "r²SCAN relaxation, 4 runs (120 atoms): 207 to 386 s each on 16 vCPUs (AMD EPYC)."]}